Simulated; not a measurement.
{"series": "Local modes of F_O–Sn_Si in α-quartz SiO₂, by charge", "what_changes": "the charge", "about": "These values are gathered from the members' own records, and the series may have further members that aren't given here. A pair of members is compared in the methods that have both. The methods disagree on it if two put it in opposite orders, each by more than any stated margin, and it's otherwise too close to tell if one is within that margin. Signs are counted likewise. A percentage is null where the mean size is within the margin. Agreement between methods doesn't show that they're right.", "quantities": [{"quantity": "the harmonic wavenumber of the highest local vibrational mode of the defect's light atoms and their neighbours, in cm⁻¹", "methods_and_checks": ["Plane-wave PAW DFT in VASP, by finite displacements, in cells of 64 to 224 sites. Each method relaxes the defect itself, on one fixed lattice. A mode counts as local only outside the host's phonon bands, so a defect with none may still vibrate faster than one whose mode lies in a gap between them. Another method's value is for the mode that is highest in r²SCAN, though it may not be that method's own highest. It's r²SCAN's value times their ratio, which may be from a smaller cell or fewer k-points. A small v is a vacancy. For modes of heavier atoms, r²SCAN passed a check against 45 measured lines in semiconductors, with none in an oxide. It found no mode for one. Its harmonic values of the rest were 2.0% off on average and 9% at worst, and its changes between defects in one host were 8% off, with the right sign in 269 of the 270 that were over 3%. HSE06 was about 2% off, and PBEsol and RPBE 3 to 4% too low."], "members": [{"member": "0", "note": "In r²SCAN it lies in the gap between the host's phonon bands, from 861 to 1062 cm⁻¹. The light atom with the largest share is F (46%), which is nearest to Si at 1.58 Å.", "r²SCAN": 931.0, "HSE06": 947.0, "PBEsol": 919.0, "RPBE": 904.0}, {"member": "+1", "note": "In r²SCAN it lies in the gap between the host's phonon bands, from 861 to 1062 cm⁻¹, but so near them that the longest longitudinal optical waves, which the cell lacks, may reach it. The light atom with the largest share is F (45%), which is nearest to Si at 1.59 Å.", "r²SCAN": 904.0, "HSE06": 918.0, "PBEsol": 888.0, "RPBE": 861.0}], "agreement": {"margin": 10.0, "all methods": {"on_each_member's_sign": {"agree": 2, "disagree": 0}, "on_each_pair's_order": {"agree": 1, "disagree": 0}}, "HSE06 against r²SCAN": {"on_each_member's_sign": {"agree": 2, "disagree": 0}, "on_each_pair's_order": {"agree": 1, "disagree": 0}, "mean_difference": 15.0, "mean_absolute_difference_as_percent_of_the_mean_size": 1.6, "mean_absolute_difference_in_changes_between_members_as_percent_of_their_mean_size": 7.4}, "PBEsol against r²SCAN": {"on_each_member's_sign": {"agree": 2, "disagree": 0}, "on_each_pair's_order": {"agree": 1, "disagree": 0}, "mean_difference": -14.0, "mean_absolute_difference_as_percent_of_the_mean_size": 1.5, "mean_absolute_difference_in_changes_between_members_as_percent_of_their_mean_size": 14.8}, "RPBE against r²SCAN": {"on_each_member's_sign": {"agree": 2, "disagree": 0}, "on_each_pair's_order": {"agree": 1, "disagree": 0}, "mean_difference": -35.0, "mean_absolute_difference_as_percent_of_the_mean_size": 3.8, "mean_absolute_difference_in_changes_between_members_as_percent_of_their_mean_size": 59.3}}}]}